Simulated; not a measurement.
{"series": "Adsorption of ethyl compounds, EtX, on bare MgO(100)", "what_changes": "the head group X", "about": "These values are gathered from the members' own records, and the series may have further members that aren't given here. A pair of members is compared in the methods that have both. The methods disagree on it if two put it in opposite orders, each by more than any stated margin, and it's otherwise too close to tell if one is within that margin. Signs are counted likewise. A percentage is null where the mean size is within the margin. Agreement between methods doesn't show that they're right.", "quantities": [{"quantity": "adsorption energy, in eV", "methods_and_checks": ["Plane-wave PAW DFT, with one adsorbate in a periodic slab's cell. A learned potential proposed the poses, r²SCAN+rVV10 relaxed the best, and the other functionals took its lowest structure, which they relaxed again on metals and left as it was elsewhere, so another form may be lower in them. Each value is for the lowest structure found in which the adsorbate stays whole, counted from the clean slab and the free adsorbate, and is negative for binding. A member that reacted in every start, or in effect in its lowest structure, is missing. Reactions weren't searched for and no barrier was calculated, so a member with no remark on a lower product may be only metastable too. Members can also differ in their cell, as each one's coverage shows, and unlike surfaces in their slab's thickness and in how fully they're ended."], "members": [{"member": "C2H6", "note": "0.7 per nm²; no bond to the surface", "r²SCAN+rVV10": -0.25, "rev-vdW-DF2": -0.19, "RPBE-D3": -0.33, "HSE06-D3": -0.35, "ωB97M-V": -0.26}, {"member": "EtOH", "note": "0.7 per nm²; O bonded to the surface's Mg at 2.18 Å, hydrogen-bonded", "r²SCAN+rVV10": -0.79, "rev-vdW-DF2": -0.66, "RPBE-D3": -0.74, "HSE06-D3": -0.84, "ωB97M-V": -0.74}, {"member": "EtSH", "note": "0.7 per nm²; S partly bonded to the surface's Mg at 2.89 Å, hydrogen-bonded; its class is unchecked against measurements", "r²SCAN+rVV10": -0.54, "rev-vdW-DF2": -0.44, "RPBE-D3": -0.64, "HSE06-D3": -0.71, "ωB97M-V": -0.48}], "agreement": {"margin": 0.05, "all methods": {"on_each_member's_sign": {"agree": 3, "disagree": 0}, "on_each_pair's_order": {"agree": 3, "disagree": 0}}, "rev-vdW-DF2 against r²SCAN+rVV10": {"on_each_member's_sign": {"agree": 3, "disagree": 0}, "on_each_pair's_order": {"agree": 3, "disagree": 0}, "mean_difference": 0.0967, "mean_absolute_difference_as_percent_of_the_mean_size": 18.4, "mean_absolute_difference_in_changes_between_members_as_percent_of_their_mean_size": 13.0}, "RPBE-D3 against r²SCAN+rVV10": {"on_each_member's_sign": {"agree": 3, "disagree": 0}, "on_each_pair's_order": {"agree": 3, "disagree": 0}, "mean_difference": -0.0433, "mean_absolute_difference_as_percent_of_the_mean_size": 14.6, "mean_absolute_difference_in_changes_between_members_as_percent_of_their_mean_size": 27.8}, "HSE06-D3 against r²SCAN+rVV10": {"on_each_member's_sign": {"agree": 3, "disagree": 0}, "on_each_pair's_order": {"agree": 3, "disagree": 0}, "mean_difference": -0.107, "mean_absolute_difference_as_percent_of_the_mean_size": 20.3, "mean_absolute_difference_in_changes_between_members_as_percent_of_their_mean_size": 22.2}, "ωB97M-V against r²SCAN+rVV10": {"on_each_member's_sign": {"agree": 3, "disagree": 0}, "on_each_pair's_order": {"agree": 3, "disagree": 0}, "mean_difference": 0.0333, "mean_absolute_difference_as_percent_of_the_mean_size": 7.6, "mean_absolute_difference_in_changes_between_members_as_percent_of_their_mean_size": 13.0}}}]}